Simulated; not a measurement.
{"formula": "Ti3Se", "space_group": "P4_2/n", "property": "magnetic ground state among collinear orders", "method": {"name": "r²SCAN", "program": "dft", "known_error": "On metals with no moment on V to Ni or in an f shell in our tests, it told rightly whether a magnet has a net moment or is an antiferromagnet in 4 of 7, gave moments to 7 of 18 that have no magnetic order, and made weak magnets' moments several times too large. Its competing phases and elements may have used any of our builds. Put on one zero, their energies agreed within 0.13 meV per atom in nine of ten, but about one magnetic run in fifty ended in another state."}, "notes": ["The moments are spins alone, and a site's is that within a sphere whose radius is about 0.4 of its atom's shortest bond.", "A label such as Ti1 counts that element's sites, in the structure's order."], "caution": "Some of these results are doubtful; see the notes after them.", "values": {"magnetic_order": "antiferromagnetic", "kind_of_order_is_decided_in_this_method": true, "net_moment_μB_per_formula_unit": 0.0, "site_moments_μB": {"Ti1": [0.03, -0.03], "Ti2": [0.07, -0.07], "Ti3": [0.44, -0.44]}, "list_of_orders": [{"order": "the ground state's order (spins opposed in all of the other Ti3–Ti3 pairs at 3.18 Å and none of the Ti3–Ti3 pairs at 4.94 Å)", "energy_meV_per_magnetic_atom": -9.4}, {"order": "spins opposed in all of the other Ti3–Ti3 pairs at 3.18 Å and all of the Ti3–Ti3 pairs at 4.94 Å", "energy_meV_per_magnetic_atom": -6.3}, {"order": "no moments", "energy_meV_per_magnetic_atom": 0}]}, "structure": {"origin_choice": 2, "cell": {"a": 10.053, "c": 5.139}, "sites": [["Ti", "8g", 0.0348, 0.5667, 0.2357], ["Ti", "8g", 0.1052, 0.224, 0.0378], ["Ti", "8g", 0.1475, 0.6655, 0.7054], ["Se", "8g", 0.0448, 0.2121, 0.5388]], "relaxed_in": "r²SCAN", "starting_structure": "a guess, made by putting other elements into another crystal's structure, and relaxing or resizing it with learned potentials"}, "ground_state": {"method": "r²SCAN", "program": "dft", "energy_above_hull_meV_per_atom": 2}, "notes_on_the_results": {"notes": ["By their coarse meshes of k-points, the list's energies can be several meV off.", "Spins are parallel out to 2.67 Å, and opposed in all of the Ti3–Ti3 pairs at 3.19 Å. DFT often gives a metal weak moments that the real one lacks, so this one's may not be real.", "This is the lowest state found from 17 collinear starts. The list's distances and energies, per magnetic atom, are from rougher runs with fewer k-points, on the structure relaxed from parallel spins. With the two compared states relaxed and with the full k-points, this state lies 9.8 meV per magnetic atom below the state without moments. The atoms that count as magnetic here are 1/3 of the Ti."]}}